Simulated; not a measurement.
{"property": "how strain changes a point defect's energies", "host": "SiGe ordered as zinc blende", "formula": "SiGe", "defect": "an interstitial Ni", "symbol": "Ni_i", "method": "Plane-wave PAW DFT, in a supercell of 256 sites with one k-point away from Γ, Gaussian smearing of 0.01 eV and no symmetry, at 0 K and without vibrations, dispersion or spin–orbit coupling. Each charge starts from its own lowest site, structure and spin, which a search of many sites, rebonded shapes and random moves had found in r²SCAN and HSE06, without strain. HSE06 relaxed the atoms to 0.005 eV/Å without strain, and to 0.01 at each strain of the series. DD-r²SCAN and r²SCAN each moved the atoms again, without strain. Each method has its own lattice and elastic constants, and its cutoff's middle is 390 eV in HSE06, 570 eV in DD-r²SCAN and 570 eV in r²SCAN. DD-r²SCAN is a dielectric-dependent global hybrid on r²SCAN, whose 7.7% of exact exchange is the inverse of r²SCAN's optical permittivity. G₀W₀ gives only the slope of the host's gap, on r²SCAN's orbitals and lattice and among 6×6×6 k-points. Each relaxed cell was searched for lower electronic states. A strained one starts from the unstrained structure and magnetic order, so another form may come lower under strain. Dipoles come from the stress less the perfect supercell's, averaged over the defect's own symmetry.", "known_error": "Against measurements, and as a share of their mean size, HSE06 missed the volumes of 12 dopants in Si, Ge, GaAs and diamond by 20% on average, the pressure shifts of 16 levels in Si, Ge, GaAs and InP by 19%, and the traceless dipoles of 6 defects in Si and diamond by 26%, with every clear sign right. Most of those levels' shifts are largely the band's own. No other host was checked, and so no oxide or nitride.", "definitions": "Strain and stress are positive in tension. The conventional cell's a lies along x and its b in the plane of x and y, and tensors are listed as xx, yy, zz, yz, xz and xy. The elastic dipole is minus the formation energy's slope in the strain, with the atoms' chemical potentials fixed. The relaxation volume is that energy's slope in the pressure, where 1 Å³ is 6.24 meV/GPa. It's the crystal's change of volume at a fixed number of sites. An atom's listed neighbours are only its nearest, and may leave out bonds that are over about a tenth longer. Under biaxial strain the crystal is a film on the named plane with a free face, and under uniaxial stress a bar along the named direction with free sides, both by linear elasticity. Slopes are for the printed orientation under each equivalent plane or direction. The series takes at each sign the one that lowers the energy most, as if the defect could turn.", "notes": [], "host_crystal": {"space_group": "F-43m", "a_b_c_Å": {"HSE06": [5.551, 5.551, 5.551], "DD-r²SCAN": [5.538, 5.538, 5.538], "r²SCAN": [5.547, 5.547, 5.547]}, "volume_per_atom_Å3": {"HSE06": 21.38, "DD-r²SCAN": 21.24, "r²SCAN": 21.33}, "bulk_modulus_GPa": {"HSE06": 85, "DD-r²SCAN": 87, "r²SCAN": 84}, "elastic_constants_in_HSE06_GPa": {"C11": 150, "C12": 53, "C44": 76}, "band_gap_eV": {"HSE06": 1.1, "DD-r²SCAN": 1.08, "r²SCAN": 0.77}, "gap_under_pressure_meV_per_GPa": {"HSE06": -17.6, "DD-r²SCAN": -16.5, "r²SCAN": -17.6, "G₀W₀": -11.4}}, "states": [{"charge": 0, "net_spin_μB": 0, "structure_in_HSE06": {"point_group_within_0.04_Å": "3m", "in_words": "One Ni lies between the sites, with 3 Si at 2.30 Å and 3 Ge at 2.43 Å.", "nearest_atoms_Å": ["Ni 0.00 0.00 0.00", "Si -1.96 -0.86 0.86", "Si 0.86 1.96 0.86", "Si 0.86 -0.86 -1.96", "Ge -0.54 0.54 2.31", "Ge -0.54 -2.31 -0.54", "Ge 2.31 0.54 -0.54"]}, "Bader_charges_and_volumes_in_HSE06": "Ni -0.25 e and 14.1 Å³; the perfect host's Ge -0.29 e and 23.2 Å³; the perfect host's Si +0.29 e and 19.6 Å³", "elastic_dipole_eV": {"HSE06": [2.9, 2.9, 2.9, -0.7, 0.7, -0.7], "DD-r²SCAN": [3.0, 3.0, 3.0, -0.9, 0.9, -0.9], "r²SCAN": [3.0, 3.0, 3.0, -0.9, 0.9, -0.9]}, "relaxation_volume_Å3": {"HSE06": 5.4, "DD-r²SCAN": 5.5, "r²SCAN": 5.7}, "slopes_of_the_formation_energy": {"meV_per_%_of_biaxial_strain": {"(0 0 1), (0 1 0), (1 0 0)": {"HSE06": -37, "DD-r²SCAN": -39, "r²SCAN": -39}}, "meV_per_%_of_strain_under_uniaxial_stress": {"[1 1 0], [1 0 -1], [0 1 1]": {"HSE06": -11, "DD-r²SCAN": -10, "r²SCAN": -10}, "[1 -1 0], [0 1 -1], [1 0 1]": {"HSE06": -25, "DD-r²SCAN": -28, "r²SCAN": -28}}}}], "agreement_of_the_methods": "Each of the defect's volumes and slopes has 3 methods. Of the 4 that aren't close to zero, they agree on every sign, and their range is a median 7% of the largest size.", "series_in_HSE06": {"hydrostatic_pressure": {"volume_change_%": [-1.5, 0.0, 1.5], "pressure_GPa": [1.32, 0.0, -1.23], "band_gap_eV": [1.074, 1.096, 1.118], "charge_0": {"change_in_formation_energy_meV": [44, 0, -42], "mean_distance_from_Ni_to_its_3_nearest_Si_Å": [2.295, 2.304, 2.313]}}, "biaxial_strain_on_(0 0 1)_unless_another_is_named": {"strain_%": [-2.0, -1.0, 0.0, 1.0, 2.0], "stress_GPa": [-3.53, -1.71, 0.0, 1.6, 3.09], "volume_change_per_unit_strain": 1.29, "band_gap_eV": [0.855, 0.977, 1.096, 0.923, 0.755], "charge_0": {"change_in_formation_energy_meV": [76, 38, 0, -37, -72], "mean_distance_from_Ni_to_its_3_nearest_Si_Å": [2.29, 2.297, 2.304, 2.311, 2.319]}}, "uniaxial_stress_along_[1 1 0]_unless_another_is_named": {"strain_%": [-1.0, 0.0, 1.0], "stress_GPa": [-1.62, 0.0, 1.55], "volume_change_per_unit_strain": 0.62, "band_gap_eV": [0.991, 1.096, 1.006], "charge_0": {"direction": ["[1 1 0]", null, "[1 -1 0]"], "change_in_formation_energy_meV": [11, 0, -26], "mean_distance_from_Ni_to_its_3_nearest_Si_Å": [2.298, 2.304, 2.304]}}}, "run_times": ["HSE06 relaxation and search for lower states of the perfect supercell, in the DFT code (256 atoms): 55 s on one H200.", "HSE06 relaxation and search for lower states, in the DFT code (257 atoms): 76 s on one H200.", "HSE06 relaxations and searches for lower states under strain of the perfect supercell, in the DFT code, 4 runs (256 atoms): 92 to 180 s each on one H200.", "HSE06 relaxations and searches for lower states under strain, in the DFT code (257 atoms): 530 s on one H200.", "DD-r²SCAN relaxation and search for lower states of the perfect supercell, in the DFT code (256 atoms): 102 s on one H200.", "DD-r²SCAN relaxation and search for lower states, in the DFT code (257 atoms): 133 s on one H200.", "r²SCAN relaxation and search for lower states of the perfect supercell, in the DFT code (256 atoms): 176 s on 32 vCPUs (AMD EPYC).", "r²SCAN relaxation and search for lower states, in the DFT code (257 atoms): 531 s on 32 vCPUs (Intel Xeon)."]}